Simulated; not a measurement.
{"material": "Fm-3m Cu(110) on Fd-3m La₂Zr₂O₇(110)", "family": "metals on semiconductors and insulators", "design": {"substrate": "La2Zr2O7", "film": "Cu", "fit": 1}, "method": "One abrupt interface between two stoichiometric slabs in vacuum, at 0 K, with the film strained to the substrate. Indices are on the axes of each space group's standard setting. Each crystal was relaxed beforehand in r²SCAN+rVV10 in VASP. The learned potential PET-MAD ranked its faces and endings, and with D3 chose the arrangement, and but for magnetic metals and some other magnets set the film's thinning and inner displacements and each slab's far face, which DFT holds as they are. r²SCAN+rVV10 in our DFT code (PAW, 480 eV, dipole correction) relaxed up to 6 Å on each side of the interface, and the same atoms of each slab alone, for up to three pairs of endings. The values are those of the pair with the highest work of separation less the cost of its two cuts, which is the potential's less what the bare slabs gain in DFT. Band edges are those of the unstrained bulk crystals in HSE06, plus any spin–orbit shift from r²SCAN in VASP, lined up by the atoms' potentials in each slab's middle, and followed to the interface along any field there.", "check_against_measurements": {"summary": "The barriers were compared with published measurements on 249 pairs, whatever face was measured and with a pair's two barriers related by its measured gap, and were 0.45 eV off for electrons and 0.53 for holes (root mean square), with the largest misses on wide gaps. Their differences between two substrates under one metal beat predicting none, though for electrons only narrowly without the gaps of over 5 eV, but those between two metals on one substrate didn't: they were 0.44 eV off against 0.38, though 70% of those measured at 0.2 eV or more had the right sign. The works were compared with those of 62 pairs, mostly from liquid drops on ceramics or glass and then raised by 28% (the median by which the solid metals' calculated surface energies exceed their liquids' measured surface tensions), and were 0.76 J/m² too high on average, most of all on nitrides, SiC and diamond, and their differences were worse than predicting none (1.04 against 0.54 J/m²). The dipole is unchecked. Where two metals' barriers were calculated to differ by 0.65 eV or more, the measured difference was typically a third of that, so a ranking of metals is the calculation's, and may not hold in real contacts. The 25 electron barriers that were calculated at 0.6 eV or less, with 1.5 eV or more for holes, were 0.5 eV too low on average. About a fifth of the library was added after this comparison: most of its magnets, ordered alloys and semimetals, every crystal of over 24 atoms, and those with Pr, Nd or a noble gas. Eleven electron barriers with those metals, seven of them Cr's, were then 0.77 eV off, or 0.43 without Cr on BN, which was 2.2 eV too low. Three more were stopped unfinished.", "properties": {"electron barrier": {"bar": "missed, with an error in a change of substrate of 0.63 eV, against a bar of 0.40 and 1.31 for predicting no change", "least_change_taken_as_resolved": "0.65 eV"}, "hole barrier": {"bar": "missed, with an error in a change of substrate of 0.80 eV, against a bar of 0.40 and 1.71 for predicting no change", "least_change_taken_as_resolved": "0.8 eV"}}, "failed": {"a barrier's change between two metals on one substrate": "an error of 0.44 eV, against a bar of 0.40 and 0.38 for predicting no change", "work of separation": "an error in a change of 1.04 J/m², against a bar of 0.45 and 0.54 for predicting no change"}}, "known_limit": "Against measurements of liquid metals on crystals with a gap, this method's works of separation did worse than predicting no change. They are those of ideal, clean faces, and can be many times the measured ones, above all on diamond, SiC and nitrides. Our DFT code often warns that a k-mesh, which is shifted off Γ, lacks the crystal's symmetry. For 107 bulk crystals with that warning, the HSE06 gaps were within 0.1 eV of VASP's. Its effect on the slabs is untested.", "warnings": ["Nothing tests how far the two crystals would react in time, or whether this interface could be grown. Other faces, endings or oxygen contents can give very different values."], "caution": "Some of these results are doubtful; see the notes after them.", "substrate": {"formula": "La2Zr2O7", "space_group": "Fd-3m", "lattice_lengths_A": [10.784, 10.784, 10.784], "face": "(110)", "cells_in_the_ending": 1, "outer_planes_before_relaxing": "O₂, LaZr at 0.3 Å, O₂ at 0.7 Å, La₂Zr₂O₆ at 2.2 Å (the cut goes through a plane of O₄, and leaves it partly filled, with O₂)", "on_the_relaxed_bare_face": "each element's outermost atom lies at a depth of 0.0 Å for O, 0.2 Å for La and 0.3 Å for Zr", "hse06_gap_eV": 5.55, "r2scan_rvv10_gap_without_spin_orbit_coupling_eV": 4.49, "spin_orbit_coupling_included": true, "bare_ionisation_energy_eV": 6.64, "bare_electron_affinity_eV": 1.1}, "film": {"formula": "Cu", "space_group": "Fm-3m", "lattice_lengths_A": [3.569, 3.569, 3.569], "face": "(110)", "cells_in_the_ending": 1, "outer_planes_before_relaxing": "Cu, Cu at 1.3 Å, Cu at 2.5 Å", "note": "The lattice lengths are the unstrained crystal's, and the bare levels the strained film's.", "bare_work_function_eV": 4.51}, "fit": "9 cells of Cu(110) on 1 of La₂Zr₂O₇(110), with [1-1-4] along [1-10], in 82.2 Å² and 200 atoms; the film is strained by +0.7% and +0.7% in the plane and −0.3% along its normal", "values": {"electron_barrier_eV": 1.83, "hole_barrier_eV": 3.72, "work_of_separation_J_per_m2": 0.92, "shortest_distance_across_A": 1.91, "interface_dipole_eV": 1.59}, "standard_errors": {}, "definitions": {"electron_barrier_eV": "The substrate's conduction edge less the Fermi level.", "hole_barrier_eV": "The Fermi level less the substrate's valence edge.", "work_of_separation_J_per_m2": "The energy to part the interface into two relaxed slabs, with the film still strained.", "shortest_distance_across_A": "The shortest distance between an atom of the substrate and one of the film.", "interface_dipole_eV": "How far joining raises the film's levels against the substrate's, from where a common vacuum level puts them."}, "search": ["the learned potential PET-MAD, with D3's dispersion, relaxed 32 placings, and has a work of separation of 1.00 J/m² for this one", "La₂Zr₂O₇ ends, before relaxing and in one cell of its face, in O₂, LaZr at 0.3 Å, O₂ at 0.7 Å, La₂Zr₂O₆ at 2.2 Å (the cut goes through a plane of O₄, and leaves it partly filled, with O₂)"], "other_endings": [], "bonding": "shortest distance across 1.91 Å (Cu–O, the film's atom first); contacts within 1.17 times their covalent radii and 0.7 Å of both atoms' shortest: Cu–O 6.1 per nm² at 1.91–2.18 Å, Cu–La 3.6 per nm² at 2.84–3.38 Å, Cu–Zr 1.2 per nm² at 3.14 Å", "structure": {"cell_A": [[7.625, 0.0, 0.0], [0.0, 10.784, 0.0], [0.0, 0.0, 46.08]], "symbols": "O O La Zr O O La La Zr Zr O O O O O O O O O O La La Zr Zr O O O O La La Zr Zr O O O O O O O O O O La La Zr Zr O O O O La La Zr Zr O O O O O O O O O O La La Zr Zr O O O O La La Zr Zr O O O O O O O O O O La La Zr Zr O O O O La La Zr Zr O O O O O O O O La Zr O O Cu Cu Cu Cu Cu Cu Cu Cu Cu Cu Cu Cu Cu Cu Cu Cu Cu Cu Cu Cu Cu Cu Cu Cu Cu Cu Cu Cu Cu Cu Cu Cu Cu Cu Cu Cu Cu Cu Cu Cu Cu Cu Cu Cu Cu Cu Cu Cu Cu Cu Cu Cu Cu Cu Cu Cu Cu Cu Cu Cu Cu Cu Cu Cu Cu Cu Cu Cu Cu Cu Cu Cu Cu Cu Cu Cu Cu Cu Cu Cu Cu Cu Cu Cu Cu Cu Cu Cu Cu Cu", "substrate_atoms": 110, "positions_from_the_learned_potential_A": [[5.93, 8.13, 7.04], [1.7, 8.14, 7.03], [3.81, 9.62, 7.26], [7.62, 9.26, 7.36], [1.49, 0.01, 7.59], [6.13, 0.01, 7.58], [1.93, 6.74, 9.04], [5.7, 6.74, 9.03], [1.81, 1.2, 9.2], [5.82, 1.2, 9.2], [3.81, 8.34, 9.07], [0.0, 5.55, 9.19], [0.0, 2.13, 9.13], [3.81, 0.68, 8.91], [0.0, 8.57, 9.19], [3.81, 5.23, 9.12], [1.6, 10.75, 10.72], [2.25, 2.71, 10.58], [5.37, 2.71, 10.57], [6.03, 10.75, 10.73], [7.62, 4.05, 10.88], [3.81, 9.31, 11.11], [7.62, 9.36, 11.11], [3.81, 4.12, 10.88], [6.03, 8.11, 11.36], [5.38, 5.39, 11.39], [2.24, 5.39, 11.39], [1.6, 8.11, 11.37], [5.72, 1.35, 12.92], [1.91, 1.35, 12.92], [5.72, 6.74, 12.92], [1.91, 6.74, 12.92], [0.0, 2.7, 12.92], [3.81, 0.0, 12.92], [3.81, 7.63, 12.92], [0.0, 5.85, 12.92], [3.81, 3.16, 12.92], [0.0, 10.32, 12.92], [5.39, 5.39, 14.5], [6.05, 8.09, 14.5], [1.58, 8.09, 14.5], [2.23, 5.39, 14.5], [3.81, 9.44, 14.83], [0.0, 4.04, 14.83], [3.81, 4.04, 14.83], [0.0, 9.44, 14.83], [2.23, 2.7, 15.16], [1.58, 0.0, 15.16], [6.05, 0.0, 15.16], [5.39, 2.7, 15.16], [1.91, 6.74, 16.74], [5.72, 6.74, 16.74], [1.91, 1.35, 16.74], [5.72, 1.35, 16.74], [3.81, 8.09, 16.74], [0.0, 5.39, 16.74], [0.0, 2.23, 16.74], [3.81, 0.46, 16.74], [0.0, 8.55, 16.74], [3.81, 4.93, 16.74], [1.58, 0.0, 18.32], [2.23, 2.7, 18.32], [5.39, 2.7, 18.32], [6.05, 0.0, 18.32], [0.0, 4.04, 18.64], [3.81, 9.44, 18.64], [0.0, 9.44, 18.64], [3.81, 4.04, 18.64], [6.05, 8.09, 18.97], [5.39, 5.39, 18.97], [2.23, 5.39, 18.97], [1.58, 8.09, 18.97], [5.72, 1.35, 20.55], [1.91, 1.35, 20.55], [5.72, 6.74, 20.55], [1.91, 6.74, 20.55], [0.0, 2.7, 20.55], [3.81, 0.0, 20.55], [3.81, 7.63, 20.55], [0.0, 5.85, 20.55], [3.81, 3.16, 20.55], [0.0, 10.32, 20.55], [5.38, 5.41, 22.11], [6.04, 8.13, 22.07], [1.57, 8.11, 22.11], [2.26, 5.39, 22.09], [3.82, 9.28, 22.34], [0.0, 4.09, 22.55], [3.82, 4.11, 22.55], [7.62, 9.37, 22.42], [2.25, 2.72, 22.87], [1.61, 10.76, 22.82], [6.01, 10.78, 22.79], [5.42, 2.74, 22.86], [1.97, 6.63, 24.46], [5.68, 6.66, 24.48], [1.83, 1.29, 24.28], [5.82, 1.3, 24.25], [3.84, 8.21, 24.31], [7.62, 5.52, 24.29], [0.02, 2.2, 24.37], [3.83, 0.86, 24.62], [7.5, 8.63, 24.33], [3.83, 5.12, 24.36], [1.53, 0.02, 25.93], [6.21, 0.11, 25.91], [3.81, 9.69, 26.11], [7.62, 9.35, 26.2], [5.8, 8.17, 26.47], [1.72, 8.15, 26.24], [6.87, 7.46, 39.05], [4.75, 6.86, 37.92], [6.87, 7.46, 36.63], [4.75, 6.86, 35.4], [6.87, 7.46, 34.17], [4.76, 6.86, 32.92], [6.88, 7.46, 31.72], [4.78, 6.88, 30.41], [6.97, 7.38, 29.27], [4.81, 6.85, 27.92], [0.09, 9.86, 39.05], [5.6, 9.26, 37.92], [0.1, 9.86, 36.63], [5.6, 9.26, 35.4], [0.09, 9.86, 34.17], [5.6, 9.26, 32.96], [0.1, 9.87, 31.72], [5.6, 9.28, 30.56], [0.09, 9.84, 29.24], [5.67, 9.12, 28.25], [3.48, 8.66, 39.05], [1.36, 8.06, 37.92], [3.48, 8.66, 36.63], [1.37, 8.06, 35.4], [3.48, 8.66, 34.17], [1.37, 8.05, 32.94], [3.48, 8.66, 31.73], [1.4, 8.05, 30.5], [3.48, 8.69, 29.27], [1.46, 8.0, 28.13], [0.94, 1.47, 39.05], [6.45, 0.87, 37.92], [0.94, 1.47, 36.63], [6.45, 0.87, 35.4], [0.94, 1.47, 34.17], [6.44, 0.87, 32.9], [0.92, 1.47, 31.69], [6.41, 0.87, 30.37], [0.85, 1.57, 29.22], [6.4, 0.8, 27.86], [4.33, 0.27, 39.05], [2.21, 10.46, 37.92], [4.33, 0.27, 36.63], [2.21, 10.46, 35.4], [4.33, 0.27, 34.17], [2.21, 10.46, 32.92], [4.31, 0.28, 31.69], [2.19, 10.48, 30.42], [4.28, 0.26, 29.13], [1.97, 10.7, 28.0], [1.79, 3.86, 39.05], [7.3, 3.27, 37.92], [1.79, 3.87, 36.63], [7.3, 3.27, 35.4], [1.79, 3.87, 34.17], [7.29, 3.27, 32.92], [1.8, 3.85, 31.67], [7.26, 3.3, 30.45], [1.8, 3.87, 29.14], [7.28, 3.28, 27.99], [5.18, 2.67, 39.05], [3.06, 2.07, 37.92], [5.18, 2.67, 36.63], [3.06, 2.07, 35.4], [5.18, 2.67, 34.17], [3.06, 2.07, 32.92], [5.17, 2.66, 31.66], [3.05, 2.06, 30.43], [5.18, 2.65, 29.1], [3.06, 2.13, 28.01], [2.63, 6.26, 39.05], [0.52, 5.66, 37.92], [2.64, 6.27, 36.63], [0.52, 5.66, 35.4], [2.64, 6.26, 34.17], [0.53, 5.66, 32.92], [2.67, 6.25, 31.69], [0.57, 5.64, 30.46], [2.72, 6.23, 29.18], [0.55, 5.62, 28.01], [6.02, 5.06, 39.05], [3.91, 4.46, 37.92], [6.03, 5.07, 36.63], [3.91, 4.47, 35.4], [6.02, 5.06, 34.17], [3.92, 4.46, 32.92], [6.03, 5.08, 31.67], [3.93, 4.44, 30.43], [6.02, 5.06, 29.13], [3.92, 4.49, 27.95]], "relaxed_positions_A": [[5.93, 8.13, 7.04], [1.7, 8.14, 7.03], [3.81, 9.62, 7.26], [7.62, 9.26, 7.36], [1.49, 0.01, 7.59], [6.13, 0.01, 7.58], [1.93, 6.74, 9.04], [5.7, 6.74, 9.03], [1.81, 1.2, 9.2], [5.82, 1.2, 9.2], [3.81, 8.34, 9.07], [0.0, 5.55, 9.19], [0.0, 2.13, 9.13], [3.81, 0.68, 8.91], [0.0, 8.57, 9.19], [3.81, 5.23, 9.12], [1.6, 10.75, 10.72], [2.25, 2.71, 10.58], [5.37, 2.71, 10.57], [6.03, 10.75, 10.73], [7.62, 4.05, 10.88], [3.81, 9.31, 11.11], [7.62, 9.36, 11.11], [3.81, 4.12, 10.88], [6.03, 8.11, 11.36], [5.38, 5.39, 11.39], [2.24, 5.39, 11.39], [1.6, 8.11, 11.37], [5.72, 1.35, 12.92], [1.91, 1.35, 12.92], [5.72, 6.74, 12.92], [1.91, 6.74, 12.92], [0.0, 2.7, 12.92], [3.81, 0.0, 12.92], [3.81, 7.63, 12.92], [0.0, 5.85, 12.92], [3.81, 3.16, 12.92], [0.0, 10.32, 12.92], [5.39, 5.39, 14.5], [6.05, 8.09, 14.5], [1.58, 8.09, 14.5], [2.23, 5.39, 14.5], [3.81, 9.44, 14.83], [0.0, 4.04, 14.83], [3.81, 4.04, 14.83], [0.0, 9.44, 14.83], [2.23, 2.7, 15.16], [1.58, 0.0, 15.16], [6.05, 0.0, 15.16], [5.39, 2.7, 15.16], [1.91, 6.74, 16.74], [5.72, 6.74, 16.74], [1.91, 1.35, 16.74], [5.72, 1.35, 16.74], [3.81, 8.09, 16.74], [0.0, 5.39, 16.74], [0.0, 2.23, 16.74], [3.81, 0.46, 16.74], [0.0, 8.55, 16.74], [3.81, 4.93, 16.74], [1.58, 0.0, 18.32], [2.23, 2.7, 18.32], [5.39, 2.7, 18.32], [6.05, 0.0, 18.32], [0.0, 4.04, 18.64], [3.81, 9.44, 18.64], [0.0, 9.44, 18.64], [3.81, 4.04, 18.64], [6.05, 8.09, 18.97], [5.39, 5.39, 18.97], [2.23, 5.39, 18.97], [1.58, 8.09, 18.97], [5.72, 1.35, 20.55], [1.91, 1.35, 20.55], [5.72, 6.74, 20.55], [1.91, 6.74, 20.55], [0.0, 2.7, 20.55], [3.81, 0.0, 20.55], [3.81, 7.63, 20.55], [0.0, 5.85, 20.55], [3.81, 3.16, 20.55], [0.0, 10.32, 20.55], [5.39, 5.4, 22.11], [6.04, 8.12, 22.08], [1.58, 8.1, 22.12], [2.24, 5.38, 22.09], [3.82, 9.32, 22.37], [0.0, 4.07, 22.56], [3.82, 4.11, 22.56], [7.62, 9.36, 22.41], [2.25, 2.7, 22.87], [1.59, 10.76, 22.8], [6.03, 10.78, 22.78], [5.4, 2.72, 22.85], [1.95, 6.64, 24.42], [5.68, 6.65, 24.46], [1.83, 1.27, 24.28], [5.81, 1.29, 24.26], [3.83, 8.18, 24.32], [7.62, 5.5, 24.29], [0.01, 2.17, 24.35], [3.83, 0.68, 24.5], [7.5, 8.6, 24.33], [3.82, 5.12, 24.35], [1.52, 0.01, 25.94], [6.21, 0.13, 25.94], [3.81, 9.64, 26.12], [7.62, 9.34, 26.18], [5.78, 8.16, 26.49], [1.7, 8.12, 26.27], [6.9, 7.46, 39.14], [4.78, 6.86, 38.02], [6.9, 7.46, 36.72], [4.78, 6.86, 35.49], [6.9, 7.46, 34.26], [4.78, 6.85, 32.99], [6.91, 7.46, 31.78], [4.8, 6.87, 30.46], [6.99, 7.38, 29.32], [4.87, 6.84, 27.97], [0.12, 9.85, 39.14], [5.63, 9.26, 38.02], [0.12, 9.86, 36.72], [5.63, 9.26, 35.49], [0.12, 9.86, 34.26], [5.62, 9.26, 33.03], [0.13, 9.86, 31.78], [5.62, 9.27, 30.6], [0.13, 9.84, 29.28], [5.71, 9.13, 28.28], [3.51, 8.66, 39.14], [1.39, 8.06, 38.02], [3.51, 8.66, 36.72], [1.39, 8.06, 35.49], [3.51, 8.66, 34.26], [1.4, 8.05, 33.01], [3.51, 8.66, 31.78], [1.43, 8.04, 30.54], [3.51, 8.69, 29.28], [1.47, 8.0, 28.16], [0.97, 1.47, 39.14], [6.47, 0.87, 38.02], [0.97, 1.47, 36.72], [6.48, 0.87, 35.49], [0.97, 1.47, 34.26], [6.47, 0.88, 32.97], [0.95, 1.47, 31.74], [6.44, 0.87, 30.42], [0.87, 1.57, 29.25], [6.43, 0.81, 27.9], [4.36, 0.27, 39.14], [2.24, 10.45, 38.02], [4.36, 0.27, 36.72], [2.24, 10.45, 35.49], [4.36, 0.27, 34.26], [2.24, 10.46, 32.99], [4.34, 0.28, 31.74], [2.22, 10.48, 30.48], [4.31, 0.26, 29.15], [2.01, 10.69, 28.05], [1.81, 3.86, 39.14], [7.32, 3.27, 38.02], [1.82, 3.87, 36.72], [7.32, 3.27, 35.49], [1.82, 3.86, 34.26], [7.32, 3.27, 32.99], [1.82, 3.85, 31.72], [7.29, 3.3, 30.48], [1.83, 3.87, 29.17], [7.3, 3.29, 28.0], [5.2, 2.66, 39.14], [3.09, 2.07, 38.02], [5.21, 2.67, 36.72], [3.09, 2.07, 35.49], [5.2, 2.67, 34.26], [3.08, 2.07, 32.99], [5.2, 2.66, 31.71], [3.08, 2.06, 30.48], [5.22, 2.65, 29.13], [3.09, 2.13, 28.05], [2.66, 6.26, 39.14], [0.54, 5.66, 38.02], [2.66, 6.26, 36.72], [0.54, 5.66, 35.49], [2.66, 6.26, 34.26], [0.55, 5.66, 33.0], [2.69, 6.24, 31.74], [0.59, 5.64, 30.51], [2.75, 6.22, 29.2], [0.57, 5.61, 28.07], [6.05, 5.06, 39.14], [3.93, 4.46, 38.02], [6.05, 5.07, 36.72], [3.93, 4.46, 35.49], [6.05, 5.06, 34.26], [3.94, 4.46, 32.99], [6.05, 5.07, 31.72], [3.96, 4.44, 30.47], [6.05, 5.05, 29.16], [3.96, 4.47, 27.98]], "largest_force_eV_per_A": 0.073}, "notes_on_the_results": {"warnings": ["La₂Zr₂O₇'s bare levels, and so the dipole, are those of its partly filled plane, and may be far from a real surface's. So may the line-up, where the crystals hardly bond."]}, "run_times": ["structure search with the learned potential PET-MAD and D3 (200 atoms): 536 s on 16 vCPUs (AMD EPYC).", "r²SCAN+rVV10 potentials and edges of a bulk crystal in our DFT code (22 atoms): 9 s on 16 vCPUs (AMD EPYC).", "HSE06 band edges of a bulk crystal in our DFT code (22 atoms): 13 s on 60 vCPUs (AMD EPYC).", "r²SCAN+rVV10 relaxation of a slab in our DFT code, 3 runs (90 to 200 atoms): 64 to 1,031 s each on 16 vCPUs (AMD EPYC).", "r²SCAN+rVV10 single point of a slab in our DFT code (200 atoms): 485 s on 60 vCPUs (AMD EPYC).", "r²SCAN+rVV10 single point of a slab in our DFT code, 2 runs (90 to 110 atoms): 168 to 435 s each on 16 vCPUs (AMD EPYC)."]}